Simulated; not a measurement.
{"material": "amorphous Si₅₃Al₃₈Ti₉ oxynitride with 32% N", "family": "silicate, aluminate and oxynitride glasses", "design": {"Al": 38, "Mg": 0, "Sr": 0, "La": 0, "Y": 0, "Sc": 0, "Ta": 0, "Ti": 9, "nitrogen": 32}, "nominal_atomic_percent": {"Si": 20.7, "Al": 14.84, "Ti": 3.52, "O": 41.44, "N": 19.5}, "method": "One small cell of this glass, which a learned potential quenched from the melt. r²SCAN in the DFT code relaxed the atoms without spin, in a cell whose volume the potential had set, and HSE06 was run on the result. A gap lies between a cell's highest filled and lowest empty levels at Γ, so tail and defect states count. The formation energy is from the elements' crystals and O₂ and N₂ molecules, with no correction. The quench is many orders of magnitude faster than any real melt's, and the glass has no hydrogen or pores, so a deposited film may be denser or lighter. This composition may crystallise, unmix or lose nitrogen when it is really melted.", "check_against_measurements": "None of these values has been checked against measurements.", "atoms_in_the_cell": {"Al": 12, "N": 16, "O": 34, "Si": 17, "Ti": 3}, "shows_crystalline_order": false, "formation_energy_ev_per_atom": -2.314, "r2scan_gap_ev": 0.808, "hse06_gap_ev": 1.917, "relaxation": {"converged": true, "steps": 5, "energy_change_ev": -0.215, "largest_force_left_ev_per_angstrom": 0.058}, "structure_from_the_learned_potential": {"cubic_cell_side_angstrom": 10.059, "positions_angstrom": {"Al": [[7.112, 1.866, 8.56], [0.903, 7.702, 3.075], [4.165, 3.011, 7.881], [5.824, 5.847, 6.609], [1.621, 3.403, 5.731], [0.57, 9.697, 1.299], [4.356, 8.647, 9.222], [3.61, 2.844, 2.644], [8.067, 5.32, 8.751], [8.095, 7.435, 5.137], [8.319, 7.506, 0.782], [5.572, 0.801, 3.132]], "N": [[9.715, 1.129, 2.139], [0.295, 2.609, 6.766], [8.586, 8.058, 9.107], [3.269, 2.497, 6.286], [7.541, 8.564, 6.468], [4.175, 1.732, 4.15], [6.714, 6.315, 8.099], [0.294, 3.882, 1.596], [0.713, 7.878, 7.333], [1.552, 0.238, 5.68], [3.396, 4.495, 1.704], [9.492, 8.366, 1.994], [5.384, 2.135, 8.913], [9.895, 8.057, 4.609], [9.485, 5.228, 7.566], [3.779, 0.095, 0.211]], "O": [[6.048, 3.59, 4.34], [9.667, 0.172, 7.619], [7.169, 8.001, 3.671], [5.988, 8.908, 8.709], [6.693, 0.281, 4.476], [4.187, 9.735, 5.884], [7.793, 3.087, 1.421], [1.084, 2.871, 4.105], [8.192, 4.898, 3.127], [8.381, 3.637, 5.513], [8.142, 1.144, 9.792], [6.647, 7.548, 1.284], [7.189, 0.571, 2.175], [3.623, 4.36, 4.187], [2.492, 7.866, 5.333], [0.836, 9.379, 9.71], [1.856, 5.035, 6.324], [7.167, 5.856, 5.289], [4.839, 9.144, 2.654], [7.929, 3.477, 8.237], [7.123, 1.269, 6.948], [4.872, 7.059, 5.853], [3.85, 7.718, 0.646], [2.04, 9.092, 2.25], [4.84, 6.516, 3.079], [8.969, 0.557, 5.215], [3.144, 2.82, 9.477], [5.012, 4.19, 6.621], [3.479, 8.068, 7.838], [2.091, 6.438, 3.047], [1.758, 5.334, 9.319], [2.165, 2.13, 1.87], [8.444, 5.577, 0.507], [4.87, 1.965, 1.674]], "Si": [[1.066, 8.529, 5.787], [3.813, 8.165, 6.275], [4.557, 3.31, 5.136], [9.967, 8.87, 8.487], [3.466, 5.6, 2.985], [0.131, 0.996, 6.328], [0.725, 2.515, 2.563], [8.203, 1.517, 1.275], [5.864, 7.709, 2.659], [7.166, 7.989, 8.089], [7.43, 0.123, 5.923], [3.53, 9.057, 1.474], [8.741, 4.395, 1.655], [4.346, 1.677, 0.083], [7.436, 4.427, 4.499], [9.074, 3.685, 6.998], [3.211, 0.924, 5.472]], "Ti": [[2.059, 4.066, 0.531], [8.525, 9.626, 3.355], [1.116, 5.961, 7.668]]}}, "structure_relaxed_by_dft": {"cubic_cell_side_angstrom": 10.059, "positions_angstrom": {"Al": [[7.123, 1.876, 8.553], [0.924, 7.712, 3.07], [4.175, 3.004, 7.885], [5.827, 5.851, 6.61], [1.642, 3.419, 5.745], [0.579, 9.727, 1.279], [4.33, 8.607, 9.217], [3.601, 2.81, 2.638], [8.083, 5.331, 8.744], [8.082, 7.456, 5.134], [8.305, 7.519, 0.773], [5.577, 0.783, 3.122]], "N": [[9.697, 1.111, 2.174], [0.308, 2.611, 6.767], [8.566, 8.072, 9.106], [3.285, 2.498, 6.286], [7.529, 8.57, 6.472], [4.192, 1.723, 4.147], [6.711, 6.306, 8.097], [0.294, 3.84, 1.596], [0.692, 7.897, 7.326], [1.56, 0.246, 5.686], [3.381, 4.465, 1.712], [9.481, 8.398, 2.004], [5.393, 2.151, 8.916], [9.898, 8.114, 4.587], [9.506, 5.243, 7.563], [3.786, 0.083, 0.178]], "O": [[6.056, 3.614, 4.34], [9.632, 0.183, 7.593], [7.179, 8.02, 3.648], [5.951, 8.893, 8.685], [6.688, 0.29, 4.476], [4.176, 9.734, 5.94], [7.783, 3.079, 1.444], [1.089, 2.888, 4.12], [8.214, 4.901, 3.135], [8.38, 3.644, 5.517], [8.121, 1.138, 9.803], [6.638, 7.531, 1.266], [7.204, 0.546, 2.176], [3.608, 4.357, 4.187], [2.48, 7.861, 5.338], [0.817, 9.403, 9.696], [1.883, 5.038, 6.379], [7.183, 5.874, 5.291], [4.844, 9.136, 2.626], [7.955, 3.482, 8.238], [7.117, 1.278, 6.935], [4.887, 7.078, 5.86], [3.824, 7.693, 0.648], [2.033, 9.093, 2.227], [4.854, 6.508, 3.072], [8.974, 0.554, 5.173], [3.116, 2.799, 9.479], [5.028, 4.19, 6.613], [3.447, 8.013, 7.845], [2.094, 6.434, 3.05], [1.73, 5.36, 9.381], [2.152, 2.05, 1.916], [8.465, 5.571, 0.518], [4.868, 1.949, 1.662]], "Si": [[1.072, 8.544, 5.799], [3.8, 8.151, 6.288], [4.557, 3.324, 5.137], [9.943, 8.884, 8.477], [3.471, 5.598, 2.966], [0.142, 1.005, 6.322], [0.738, 2.504, 2.587], [8.192, 1.514, 1.277], [5.868, 7.707, 2.642], [7.14, 7.983, 8.091], [7.419, 0.121, 5.923], [3.529, 9.051, 1.441], [8.753, 4.379, 1.658], [4.343, 1.668, 0.069], [7.443, 4.448, 4.504], [9.094, 3.693, 6.998], [3.222, 0.92, 5.487]], "Ti": [[2.057, 4.063, 0.496], [8.594, 9.639, 3.371], [1.128, 5.99, 7.684]]}}, "run_times": ["a learned potential's quench at 7 K/ps in LAMMPS, 4 melts to a run, 4 runs (402 atoms): 6,237 to 6,321 s each on 4 vCPUs (AMD EPYC).", "a learned potential's quench of 6 small cells in LAMMPS (82 atoms): 353 s on 4 vCPUs (AMD EPYC).", "r²SCAN relaxation, 6 runs (82 atoms): 36 to 46 s each on 16 vCPUs (AMD EPYC, Intel Xeon).", "r²SCAN single point, 6 runs (82 atoms): 7 to 11 s each on 16 vCPUs (AMD EPYC).", "HSE06 single point, 6 runs (82 atoms): 12 to 40 s each on 16 vCPUs (AMD EPYC)."]}